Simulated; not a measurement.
{"series": "Local modes of N_O–Sn_Hf in monoclinic HfO₂, by charge", "what_changes": "the charge", "about": "These values are gathered from the members' own records, and the series may have further members that aren't given here. A pair of members is compared in the methods that have both. The methods disagree on it if two put it in opposite orders, each by more than any stated margin, and it's otherwise too close to tell if one is within that margin. Signs are counted likewise. A percentage is null where the mean size is within the margin. Agreement between methods doesn't show that they're right.", "quantities": [{"quantity": "the harmonic wavenumber of the highest local vibrational mode of the defect's light atoms and their neighbours, in cm⁻¹", "methods_and_checks": ["Plane-wave PAW DFT in VASP, by finite displacements, in cells of 64 to 224 sites. Each method relaxes the defect itself, on one fixed lattice. A mode counts as local only outside the host's phonon bands, so a defect with none may still vibrate faster than one whose mode lies in a gap between them. Another method's value is for the mode that is highest in r²SCAN, though it may not be that method's own highest. It's r²SCAN's value times their ratio, which may be from a smaller cell or fewer k-points. A small v is a vacancy. For modes of heavier atoms, r²SCAN passed a check against 45 measured lines in semiconductors, with none in an oxide. It found no mode for one. Its harmonic values of the rest were 2.0% off on average and 9% at worst, and its changes between defects in one host were 8% off, with the right sign in 269 of the 270 that were over 3%. HSE06 was about 2% off, and PBEsol and RPBE 3 to 4% too low."], "members": [{"member": "+2", "note": "In r²SCAN it lies 19% above the host's phonon bands. The light atom with the largest share is N (56%), which is nearest to O at 1.40 Å and Hf at 2.14 Å.", "r²SCAN": 973.0, "HSE06": 1051.0, "PBEsol": 988.0, "RPBE": 956.0}, {"member": "+4", "note": "In r²SCAN it lies 32% above the host's phonon bands. The light atom with the largest share is N (58%), which is nearest to O at 1.35 Å and O at 1.38 Å.", "r²SCAN": 1086.0, "HSE06": 1171.0, "PBEsol": 1070.0, "RPBE": 1045.0}], "agreement": {"margin": 10.0, "all methods": {"on_each_member's_sign": {"agree": 2, "disagree": 0}, "on_each_pair's_order": {"agree": 1, "disagree": 0}}, "HSE06 against r²SCAN": {"on_each_member's_sign": {"agree": 2, "disagree": 0}, "on_each_pair's_order": {"agree": 1, "disagree": 0}, "mean_difference": 81.5, "mean_absolute_difference_as_percent_of_the_mean_size": 7.9, "mean_absolute_difference_in_changes_between_members_as_percent_of_their_mean_size": 6.2}, "PBEsol against r²SCAN": {"on_each_member's_sign": {"agree": 2, "disagree": 0}, "on_each_pair's_order": {"agree": 1, "disagree": 0}, "mean_difference": -0.5, "mean_absolute_difference_as_percent_of_the_mean_size": 1.5, "mean_absolute_difference_in_changes_between_members_as_percent_of_their_mean_size": 27.4}, "RPBE against r²SCAN": {"on_each_member's_sign": {"agree": 2, "disagree": 0}, "on_each_pair's_order": {"agree": 1, "disagree": 0}, "mean_difference": -29.0, "mean_absolute_difference_as_percent_of_the_mean_size": 2.8, "mean_absolute_difference_in_changes_between_members_as_percent_of_their_mean_size": 21.2}}}]}